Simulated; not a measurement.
{"formula": "V12Pt3Ga", "space_group": "Pmmm", "property": "Bader charges", "method": {"name": "r²SCAN, with Bader's analysis of the density", "program": "our DFT code", "known_error": "In our tests on over 100 crystals, our DFT code's and VASP's mean charges of an element differed by 0.01 e in the median, and by about 0.3 e at most, in perchlorates, where our DFT code's match a calculation with all the electrons."}, "notes": ["Sites are numbered by element in the order of the structure's list, and are given only where an element's atoms differ by 0.05 e or more.", "A Bader charge is not an oxidation state: in a salt it's usually smaller, and in an alloy it also counts how the atoms share the space.", "Our own script averages the atoms' charges, and gives any maximum of the density on a bond between two like atoms of a non-metal or metalloid to those atoms.", "Electrons between the atoms, as in an electride, count as an atom's unless the density has a maximum there.", "The values leave out spin–orbit coupling."], "caution": "The crystal's structure or ground state is in some doubt; see the notes after the results.", "structure": {"cell": {"a": 4.78, "b": 4.788, "c": 9.581}, "sites": [["V", "2i", 0.2506, 0, 0], ["V", "2j", 0.25, 0, 0.5], ["V", "2r", 0, 0.5, 0.122], ["V", "2r", 0, 0.5, 0.371], ["V", "4v", 0.5, 0.2493, 0.2519], ["Pt", "1f", 0.5, 0.5, 0], ["Pt", "2q", 0, 0, 0.2484], ["Ga", "1h", 0.5, 0.5, 0.5]], "relaxed_in": "r²SCAN", "starting_structure": "a guess, made by putting other elements into another crystal's structure, and relaxing or resizing it with learned potentials"}, "values": {"mean_charges_e": {"V": 0.67, "Pt": -2.31, "Ga": -1.16}, "charges_of_unlike_sites_e": {"V1": 0.76, "V2": 0.58, "V3": 0.78, "V4": 0.57, "V5": 0.67}, "mean_basin_volumes_Å3": {"V": 11.2, "Pt": 22.5, "Ga": 17.4}}, "ground_state": {"method": "r²SCAN", "program": "our DFT code", "energy_above_hull_meV_per_atom": 0, "magnetic_order": "antiferromagnetic"}, "notes_on_the_results": {"notes": ["The remaining notes are on the crystal's structure and ground state.", "DFT often gives a metal weak moments that the real one lacks, so this one's may not be real.", "In its magnetic order, a distortion shifts atoms by up to 0.01 Å, which is averaged out in the structure that is given."]}, "run_times": {"this_property": ["Our DFT code, r²SCAN single point with Bader charges (16 atoms, 432 k-points, spin-polarised): 12 min on 16 vCPUs (AMD EPYC)."]}}